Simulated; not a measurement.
{"series": "Adsorption of fluorinating gases on bare rutile TiO₂(110)", "what_changes": "the gas", "about": "These values are gathered from the members' own records, and the series may have further members that aren't given here. A pair of members is compared in the methods that have both. The methods disagree on it if two put it in opposite orders, each by more than any stated margin, and it's otherwise too close to tell if one is within that margin. Signs are counted likewise. A percentage is null where the mean size is within the margin. Agreement between methods doesn't show that they're right.", "quantities": [{"quantity": "adsorption energy, in eV", "methods_and_checks": ["Plane-wave PAW DFT, with one adsorbate in a periodic slab's cell. A learned potential proposed the poses, r²SCAN+rVV10 relaxed the best, and the other functionals took its lowest structure, which they relaxed again on metals and left as it was elsewhere, so another form may be lower in them. Each value is for the lowest structure found in which the adsorbate stays whole, counted from the clean slab and the free adsorbate, and is negative for binding. A member that reacted in every start, or in effect in its lowest structure, is missing. Reactions weren't searched for and no barrier was calculated, so a member with no remark on a lower product may be only metastable too. Members can also differ in their cell, as each one's coverage shows, and unlike surfaces in their slab's thickness and in how fully they're ended."], "members": [{"member": "F2", "note": "0.9 per nm²; F bonded to the surface's Ti at 2.31 Å; the search also met a lower product of a reaction, at -3.05 eV in r²SCAN+rVV10; its class is unchecked against measurements", "r²SCAN+rVV10": -0.33, "rev-vdW-DF2": -0.28, "RPBE-D3": -0.13, "HSE06-D3": -0.05, "ωB97M-V": -0.1}, {"member": "NF3", "note": "0.9 per nm²; N bonded to the surface's Ti at 2.55 Å; its class is unchecked against measurements", "r²SCAN+rVV10": -0.5, "rev-vdW-DF2": -0.33, "RPBE-D3": -0.19, "HSE06-D3": -0.4, "ωB97M-V": -0.5}, {"member": "SF6", "note": "0.9 per nm²; F partly bonded to the surface's Ti at 2.61 Å; its class is unchecked against measurements", "r²SCAN+rVV10": -0.49, "rev-vdW-DF2": -0.32, "RPBE-D3": -0.25, "HSE06-D3": -0.44, "ωB97M-V": -0.48}, {"member": "ClF3", "note": "0.9 per nm²; F bonded to the surface's Ti at 2.06 Å; the search also met a lower product of a reaction, at -1.84 eV in r²SCAN+rVV10; its class is unchecked against measurements", "r²SCAN+rVV10": -0.93, "rev-vdW-DF2": -0.76, "RPBE-D3": -0.49, "HSE06-D3": -0.71, "ωB97M-V": -0.74}, {"member": "XeF2", "note": "0.9 per nm²; F bonded to the surface's Ti at 2.14 Å; the search also met a lower product of a reaction, at -1.92 eV in r²SCAN+rVV10; its class is unchecked against measurements", "r²SCAN+rVV10": -0.96, "rev-vdW-DF2": -0.76, "RPBE-D3": -0.62, "HSE06-D3": -0.95, "ωB97M-V": -1.01}], "agreement": {"margin": 0.05, "all methods": {"on_each_member's_sign": {"agree": 4, "disagree": 0, "too_close_to_tell": 1}, "on_each_pair's_order": {"agree": 6, "disagree": 0, "too_close_to_tell": 4}}, "rev-vdW-DF2 against r²SCAN+rVV10": {"on_each_member's_sign": {"agree": 5, "disagree": 0}, "on_each_pair's_order": {"agree": 6, "disagree": 0, "too_close_to_tell": 4}, "mean_difference": 0.152, "mean_absolute_difference_as_percent_of_the_mean_size": 23.7, "mean_absolute_difference_in_changes_between_members_as_percent_of_their_mean_size": 17.6}, "RPBE-D3 against r²SCAN+rVV10": {"on_each_member's_sign": {"agree": 5, "disagree": 0}, "on_each_pair's_order": {"agree": 8, "disagree": 0, "too_close_to_tell": 2}, "mean_difference": 0.306, "mean_absolute_difference_as_percent_of_the_mean_size": 47.7, "mean_absolute_difference_in_changes_between_members_as_percent_of_their_mean_size": 34.1}, "HSE06-D3 against r²SCAN+rVV10": {"on_each_member's_sign": {"agree": 4, "disagree": 0, "too_close_to_tell": 1}, "on_each_pair's_order": {"agree": 8, "disagree": 0, "too_close_to_tell": 2}, "mean_difference": 0.132, "mean_absolute_difference_as_percent_of_the_mean_size": 20.6, "mean_absolute_difference_in_changes_between_members_as_percent_of_their_mean_size": 41.8}, "ωB97M-V against r²SCAN+rVV10": {"on_each_member's_sign": {"agree": 5, "disagree": 0}, "on_each_pair's_order": {"agree": 8, "disagree": 0, "too_close_to_tell": 2}, "mean_difference": 0.076, "mean_absolute_difference_as_percent_of_the_mean_size": 15.0, "mean_absolute_difference_in_changes_between_members_as_percent_of_their_mean_size": 44.1}}}]}